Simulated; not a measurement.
{"series": "Mo clusters on bare bixbyite In₂O₃(111)", "what_changes": "the number of atoms", "about": "These values are gathered from the members' own records, and the series may have further members that aren't given here. A pair of members is compared in the methods that have both. The methods disagree on it if two put it in opposite orders, each by more than any stated margin, and it's otherwise too close to tell if one is within that margin. Signs are counted likewise. A percentage is null where the mean size is within the margin. Agreement between methods doesn't show that they're right.", "quantities": [{"quantity": "energy per atom over the bulk metal, in eV", "methods_and_checks": ["Slab DFT in our DFT code, on the lowest flat and heaped clusters that a search with learned potentials and DFT found. Each semilocal method relaxed those, and any hybrid's or VASP's values are single points. A positive binding is a gain. One that breaks or much stretches a bond of the slab counts as reacted, and is used only where no other was found, or where most clusters react. A cluster is heaped if an atom sits on top of others, or stands over 1.2 Å above one and clearly further from the slab, so an upright one counts. Any other is called flat, and can be tilted, puckered or even three-dimensional. Either may be a saddle. This method missed our own marks against measurements. In r²SCAN+rVV10, dimers' binding on metals had a median error of 47% (0.09 eV; always guessing the measured median gives 34%), too strong in 6 of 14, with the right sign in 10 of 11 changes over 0.1 eV. Lone atoms' binding, nearly all on metals, had a median error of 26% (0.53 eV; always guessing the measured median gives 15%), too strong in 21 of 26, with the right sign in 48 of 62 changes over 0.1 eV. Whether the flat cluster of six is the lower gave the observed wetting in 50 of 59 pairs, and wrongly said 'wets' in 9 and 'does not wet' in 0, while guessing that metals alone are wetted gets 50. No nitride, silica or passivated face was among these. The search can miss a form's lowest cluster, and the slab, its mesh or a sheet's cell can be too small. A search of twice the effort from another seed, on 25 random pairs whose surface mostly stays intact, ended over 0.1 eV lower for 8 of 129 structures and as much higher for 1 (by at most 1.2 eV, or 11% of that one's binding against free atoms). It found 6 forms that the first hadn't, and missed 3. With a denser mesh (and a metal one layer thicker) or a wider sheet, the binding per atom of 12 clusters of four against free atoms moved by at most 0.09 eV (2%). Heaped less flat moved by at most 0.11 eV (10% of its mean size), but for one case whose new search missed the lowest heap, by 2.0 eV."], "members": [{"member": "2 atoms", "note": "The cluster that the energies use lies wholly beneath the slab's top layer, so they say nothing of how the metal binds to this surface or wets it. The surface reacts, and a lower structure may well have been missed.", "r²SCAN+rVV10": 0.27, "PBEsol": 0.26, "rev-vdW-DF2": -0.17}, {"member": "3 atoms", "note": "The cluster that the energies use lies wholly beneath the slab's top layer, so they say nothing of how the metal binds to this surface or wets it. The surface reacts, and a lower structure may well have been missed.", "r²SCAN+rVV10": 0.55, "PBEsol": 0.19, "rev-vdW-DF2": -0.22}], "agreement": {"margin": 0.04, "all methods": {"on_each_member's_sign": {"agree": 0, "disagree": 2}, "on_each_pair's_order": {"agree": 0, "disagree": 1}}, "PBEsol against r²SCAN+rVV10": {"on_each_member's_sign": {"agree": 2, "disagree": 0}, "on_each_pair's_order": {"agree": 0, "disagree": 1}, "mean_difference": -0.185, "mean_absolute_difference_as_percent_of_the_mean_size": 45.1, "mean_absolute_difference_in_changes_between_members_as_percent_of_their_mean_size": 125.0}, "rev-vdW-DF2 against r²SCAN+rVV10": {"on_each_member's_sign": {"agree": 0, "disagree": 2}, "on_each_pair's_order": {"agree": 0, "disagree": 1}, "mean_difference": -0.605, "mean_absolute_difference_as_percent_of_the_mean_size": 147.6, "mean_absolute_difference_in_changes_between_members_as_percent_of_their_mean_size": 117.9}}}]}